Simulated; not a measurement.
{"material": "Pm-3m PrCd(100) on I4/mmm SrO₂(001)", "family": "metals on semiconductors and insulators", "design": {"substrate": "SrO2", "film": "PrCd", "fit": 1}, "method": "One abrupt interface between two stoichiometric slabs in vacuum, at 0 K, with the film strained to the substrate. Indices are on the axes of each space group's standard setting. Each crystal was relaxed beforehand in r²SCAN+rVV10 in VASP. The learned potential PET-MAD ranked its faces and endings, and with D3 chose the arrangement, and but for magnetic metals and some other magnets set the film's thinning and inner displacements and each slab's far face, which DFT holds as they are. r²SCAN+rVV10 in our DFT code (PAW, 480 eV, dipole correction) relaxed up to 6 Å on each side of the interface, and the same atoms of each slab alone, for up to three pairs of endings. The values are those of the pair with the highest work of separation less the cost of its two cuts, which is the potential's less what the bare slabs gain in DFT. Band edges are those of the unstrained bulk crystals in HSE06, plus any spin–orbit shift from r²SCAN in VASP, lined up by the atoms' potentials in each slab's middle, and followed to the interface along any field there.", "check_against_measurements": {"summary": "The barriers were compared with published measurements on 249 pairs, whatever face was measured and with a pair's two barriers related by its measured gap, and were 0.45 eV off for electrons and 0.53 for holes (root mean square), with the largest misses on wide gaps. Their differences between two substrates under one metal beat predicting none, though for electrons only narrowly without the gaps of over 5 eV, but those between two metals on one substrate didn't: they were 0.44 eV off against 0.38, though 70% of those measured at 0.2 eV or more had the right sign. The works were compared with those of 62 pairs, mostly from liquid drops on ceramics or glass and then raised by 28% (the median by which the solid metals' calculated surface energies exceed their liquids' measured surface tensions), and were 0.76 J/m² too high on average, most of all on nitrides, SiC and diamond, and their differences were worse than predicting none (1.04 against 0.54 J/m²). The dipole is unchecked. Where two metals' barriers were calculated to differ by 0.65 eV or more, the measured difference was typically a third of that, so a ranking of metals is the calculation's, and may not hold in real contacts. The 25 electron barriers that were calculated at 0.6 eV or less, with 1.5 eV or more for holes, were 0.5 eV too low on average. About a fifth of the library was added after this comparison: most of its magnets, ordered alloys and semimetals, every crystal of over 24 atoms, and those with Pr, Nd or a noble gas. Eleven electron barriers with those metals, seven of them Cr's, were then 0.77 eV off, or 0.43 without Cr on BN, which was 2.2 eV too low. Three more were stopped unfinished.", "properties": {"electron barrier": {"bar": "missed, with an error in a change of substrate of 0.63 eV, against a bar of 0.40 and 1.31 for predicting no change", "least_change_taken_as_resolved": "0.65 eV"}, "hole barrier": {"bar": "missed, with an error in a change of substrate of 0.80 eV, against a bar of 0.40 and 1.71 for predicting no change", "least_change_taken_as_resolved": "0.8 eV"}}, "failed": {"a barrier's change between two metals on one substrate": "an error of 0.44 eV, against a bar of 0.40 and 0.38 for predicting no change", "work of separation": "an error in a change of 1.04 J/m², against a bar of 0.45 and 0.54 for predicting no change"}}, "known_limit": "Against measurements of liquid metals on crystals with a gap, this method's works of separation did worse than predicting no change. They are those of ideal, clean faces, and can be many times the measured ones, above all on diamond, SiC and nitrides. Our DFT code often warns that a k-mesh, which is shifted off Γ, lacks the crystal's symmetry. For 107 bulk crystals with that warning, the HSE06 gaps were within 0.1 eV of VASP's. Its effect on the slabs is untested.", "warnings": ["The 4f electrons of Pr are held in the core, as for a trivalent atom, by pslibrary's PAW files with an added f projector that was set by agreement with VASP.", "Nothing tests how far the two crystals would react in time, or whether this interface could be grown. Other faces, endings or oxygen contents can give very different values."], "caution": "Some of these results are doubtful; see the notes after them.", "substrate": {"formula": "SrO2", "space_group": "I4/mmm", "lattice_lengths_A": [3.532, 3.532, 6.64], "face": "(001)", "cells_in_the_ending": 1, "outer_planes_before_relaxing": "O, Sr at 0.7 Å, O at 1.5 Å", "on_the_relaxed_bare_face": "each element's outermost atom lies at a depth of 0.0 Å for O and 0.8 Å for Sr", "hse06_gap_eV": 4.7, "r2scan_rvv10_gap_without_spin_orbit_coupling_eV": 3.46, "spin_orbit_coupling_included": true, "bare_ionisation_energy_eV": 5.97, "bare_electron_affinity_eV": 1.27}, "film": {"formula": "PrCd", "space_group": "Pm-3m", "lattice_lengths_A": [3.85, 3.85, 3.85], "face": "(100)", "cells_in_the_ending": 1, "outer_planes_before_relaxing": "Pr, Cd at 1.9 Å", "on_the_relaxed_bare_face": "each element's outermost atom lies at a depth of 0.0 Å for Pr and 1.7 Å for Cd", "note": "The lattice lengths are the unstrained crystal's, and the bare levels the strained film's.", "bare_work_function_eV": 2.78}, "fit": "4 cells of PrCd(100) on 5 of SrO₂(001), with [001] along [120], in 62.4 Å² and 114 atoms; the film is strained by +2.6% and +2.6% in the plane and −5.4% along its normal", "values": {"electron_barrier_eV": 0.33, "hole_barrier_eV": 4.38, "work_of_separation_J_per_m2": 7.42, "shortest_distance_across_A": 2.38, "interface_dipole_eV": 1.19}, "standard_errors": {"electron_barrier_eV": 0.2, "hole_barrier_eV": 0.2, "interface_dipole_eV": 0.2}, "definitions": {"electron_barrier_eV": "The substrate's conduction edge less the Fermi level.", "hole_barrier_eV": "The Fermi level less the substrate's valence edge.", "work_of_separation_J_per_m2": "The energy to part the interface into two relaxed slabs, with the film still strained.", "shortest_distance_across_A": "The shortest distance between an atom of the substrate and one of the film.", "interface_dipole_eV": "How far joining raises the film's levels against the substrate's, from where a common vacuum level puts them.", "standard_errors": "Rough allowances for tied endings, a field in a slab, charge in r²SCAN's bands or a semimetal's gap on the k-mesh. They aren't statistical, and leave out the method's own error."}, "search": ["the learned potential PET-MAD, with D3's dispersion, relaxed 32 placings of 2 pairs of endings, and has a work of separation of 8.17 J/m² for this one", "SrO₂ ends, before relaxing and in one cell of its face, in O, Sr at 0.7 Å, O at 1.5 Å", "PrCd ends, before relaxing and in one cell of its face, in Pr, Cd at 1.9 Å", "the potential has no spin, and was given La in place of Pr"], "other_endings": [], "bonding": "shortest distance across 2.38 Å (Pr–O, the film's atom first); contacts within 1.17 times their covalent radii and 0.7 Å of both atoms' shortest: Pr–O 32.1 per nm² at 2.38–2.67 Å", "structure": {"cell_A": [[3.532, 7.063, 0.0], [-7.063, 3.532, 0.0], [0.0, 0.0, 44.8]], "symbols": "O Sr O O Sr O O Sr O O Sr O O Sr O O Sr O O Sr O O Sr O O Sr O O Sr O O Sr O O Sr O O Sr O O Sr O O Sr O O Sr O O Sr O O Sr O O Sr O O Sr O O Sr O O Sr O O Sr O O Sr O O Sr O O Sr O O Sr O O Sr O O Sr O O Sr O Cd Pr Cd Pr Cd Pr Cd Pr Cd Pr Cd Pr Cd Pr Cd Pr Cd Pr Cd Pr Cd Pr Cd Pr", "substrate_atoms": 90, "positions_from_the_learned_potential_A": [[-0.0, 7.06, 7.27], [-1.77, 5.29, 8.07], [-0.0, 7.06, 8.78], [-1.78, 5.3, 10.62], [-3.54, 3.53, 11.37], [-1.77, 5.3, 12.11], [-3.53, 3.53, 13.93], [-1.77, 5.3, 14.68], [-3.53, 3.53, 15.43], [-1.77, 5.3, 17.25], [-3.53, 3.53, 18.0], [-1.77, 5.3, 18.75], [-3.53, 3.53, 20.57], [-1.77, 5.28, 21.15], [-3.59, 3.59, 22.07], [-1.83, 5.22, 24.94], [-3.54, 3.5, 24.5], [-0.18, 6.81, 26.99], [-3.54, 3.52, 7.27], [-1.77, 8.82, 8.07], [-3.53, 3.53, 8.78], [-1.78, 8.83, 10.62], [-3.54, 7.06, 11.37], [-1.77, 8.83, 12.11], [-3.53, 7.06, 13.93], [-1.77, 8.83, 14.68], [-3.53, 7.06, 15.43], [-1.77, 8.83, 17.25], [-3.53, 7.06, 18.0], [-1.77, 8.83, 18.75], [-3.53, 7.06, 20.57], [-1.75, 8.82, 21.15], [-3.52, 7.06, 22.09], [-1.69, 8.76, 24.93], [-3.52, 7.06, 24.65], [-3.77, 3.71, 26.99], [-3.54, 7.06, 7.27], [-5.3, 5.29, 8.07], [-3.53, 7.06, 8.78], [-5.31, 5.3, 10.62], [3.53, 7.06, 11.37], [-5.3, 5.3, 12.11], [0.0, 0.0, 13.93], [-5.3, 5.3, 14.68], [0.0, 0.0, 15.43], [-5.3, 5.3, 17.25], [0.0, 0.0, 18.0], [-5.3, 5.3, 18.75], [0.0, 0.0, 20.57], [-5.31, 5.31, 21.15], [-3.45, 10.53, 22.07], [-5.36, 5.36, 24.94], [-7.05, 3.56, 24.5], [-3.52, 7.06, 27.23], [3.53, 7.06, 7.27], [1.76, 5.29, 8.07], [-3.53, 10.59, 8.78], [1.76, 5.3, 10.62], [-0.0, 3.53, 11.37], [1.77, 5.3, 12.11], [-0.0, 3.53, 13.93], [1.77, 5.3, 14.68], [-0.0, 3.53, 15.43], [1.77, 5.3, 17.25], [-0.0, 3.53, 18.0], [1.77, 5.3, 18.75], [-0.0, 3.53, 20.57], [1.78, 5.31, 21.15], [0.07, 3.6, 22.07], [1.84, 5.37, 24.93], [-0.03, 3.54, 24.51], [-3.28, 10.4, 26.99], [-0.0, 3.52, 7.27], [-1.77, 1.76, 8.07], [-0.0, 3.53, 8.78], [-1.78, 1.77, 10.62], [-0.0, 7.06, 11.37], [-1.77, 1.77, 12.11], [-0.0, 7.06, 13.93], [-1.77, 1.77, 14.68], [-0.0, 7.06, 15.43], [-1.77, 1.77, 17.25], [-0.0, 7.06, 18.0], [-1.77, 1.77, 18.75], [-0.0, 7.06, 20.57], [-1.76, 1.76, 21.49], [-0.05, 6.99, 22.07], [-1.76, 1.76, 24.06], [0.04, 7.04, 24.5], [0.19, 3.77, 26.99], [-5.28, 3.49, 37.53], [2.67, 6.14, 35.76], [-5.28, 3.5, 33.83], [2.68, 6.11, 31.9], [-5.28, 3.5, 30.24], [1.83, 5.58, 27.28], [-3.51, 7.02, 37.53], [0.9, 2.61, 35.76], [-3.51, 7.03, 33.83], [0.95, 2.62, 31.91], [-3.52, 7.05, 29.88], [-5.58, 5.35, 27.28], [-1.75, 1.73, 37.53], [-0.87, 7.91, 35.76], [-1.75, 1.74, 33.83], [-0.9, 7.89, 31.89], [-1.74, 1.76, 30.08], [-1.48, 8.77, 27.28], [0.02, 5.26, 37.53], [-2.63, 4.38, 35.76], [0.02, 5.27, 33.83], [-2.65, 4.42, 31.9], [0.02, 5.23, 30.25], [-1.82, 5.01, 27.28]], "relaxed_positions_A": [[-0.0, 7.06, 7.27], [-1.77, 5.29, 8.07], [-0.0, 7.06, 8.78], [-1.78, 5.3, 10.62], [-3.54, 3.53, 11.37], [-1.77, 5.3, 12.11], [-3.53, 3.53, 13.93], [-1.77, 5.3, 14.68], [-3.53, 3.53, 15.43], [-1.77, 5.3, 17.25], [-3.53, 3.53, 18.0], [-1.77, 5.3, 18.75], [-3.53, 3.53, 20.57], [-1.78, 5.27, 21.26], [-3.61, 3.6, 22.06], [-1.81, 5.24, 24.84], [-3.55, 3.52, 24.54], [-0.18, 6.83, 26.93], [-3.54, 3.52, 7.27], [-1.77, 8.82, 8.07], [-3.53, 3.53, 8.78], [-1.78, 8.83, 10.62], [-3.54, 7.06, 11.37], [-1.77, 8.83, 12.11], [-3.53, 7.06, 13.93], [-1.77, 8.83, 14.68], [-3.53, 7.06, 15.43], [-1.77, 8.83, 17.25], [-3.53, 7.06, 18.0], [-1.77, 8.83, 18.75], [-3.53, 7.06, 20.57], [-1.74, 8.81, 21.26], [-3.53, 7.06, 22.08], [-1.71, 8.78, 24.83], [-3.53, 7.06, 24.68], [-3.76, 3.72, 26.93], [-3.54, 7.06, 7.27], [-5.3, 5.29, 8.07], [-3.53, 7.06, 8.78], [-5.31, 5.3, 10.62], [3.53, 7.06, 11.37], [-5.3, 5.3, 12.11], [0.0, 0.0, 13.93], [-5.3, 5.3, 14.68], [0.0, 0.0, 15.43], [-5.3, 5.3, 17.25], [0.0, 0.0, 18.0], [-5.3, 5.3, 18.75], [0.0, 0.0, 20.57], [-5.32, 5.31, 21.26], [-3.46, 10.53, 22.06], [-5.36, 5.35, 24.84], [-7.04, 3.55, 24.54], [-3.53, 7.06, 27.13], [3.53, 7.06, 7.27], [1.76, 5.29, 8.07], [-3.53, 10.59, 8.78], [1.76, 5.3, 10.62], [-0.0, 3.53, 11.37], [1.77, 5.3, 12.11], [0.0, 3.53, 13.93], [1.77, 5.3, 14.68], [0.0, 3.53, 15.43], [1.77, 5.3, 17.25], [0.0, 3.53, 18.0], [1.77, 5.3, 18.75], [0.0, 3.53, 20.57], [1.78, 5.32, 21.26], [0.07, 3.61, 22.06], [1.82, 5.36, 24.84], [-0.01, 3.55, 24.54], [-3.3, 10.41, 26.93], [-0.0, 3.52, 7.27], [-1.77, 1.76, 8.07], [-0.0, 3.53, 8.78], [-1.78, 1.77, 10.62], [-0.0, 7.06, 11.37], [-1.77, 1.77, 12.11], [0.0, 7.06, 13.93], [-1.77, 1.77, 14.68], [0.0, 7.06, 15.43], [-1.77, 1.77, 17.25], [0.0, 7.06, 18.0], [-1.77, 1.77, 18.75], [0.0, 7.06, 20.57], [-1.77, 1.77, 21.61], [-0.07, 6.99, 22.06], [-1.77, 1.77, 23.98], [0.02, 7.04, 24.54], [0.19, 3.76, 26.93], [-5.28, 3.47, 37.4], [2.67, 6.12, 35.62], [-5.28, 3.48, 33.69], [2.69, 6.12, 31.69], [-5.28, 3.48, 30.19], [1.81, 5.57, 27.29], [-3.51, 7.0, 37.4], [0.9, 2.59, 35.62], [-3.51, 7.02, 33.69], [0.95, 2.62, 31.71], [-3.53, 7.06, 29.83], [-5.57, 5.34, 27.3], [-1.74, 1.71, 37.4], [-0.86, 7.89, 35.62], [-1.74, 1.72, 33.69], [-0.89, 7.86, 31.67], [-1.74, 1.77, 30.03], [-1.49, 8.78, 27.29], [0.02, 5.24, 37.4], [-2.63, 4.36, 35.62], [0.02, 5.25, 33.69], [-2.67, 4.43, 31.68], [0.03, 5.21, 30.19], [-1.81, 5.03, 27.29]], "largest_force_eV_per_A": 0.066}, "notes_on_the_results": {"warnings": ["The Fermi level has reached r²SCAN's own conduction band, whose carriers hold it back, so the barriers are less sure. The edges are read just behind the relaxed atoms.", "The joined cell has rearranged, moving an atom of O in SrO₂ by 3.2 Å and an atom of Pr in PrCd by 1.4 Å, and another search could end elsewhere.", "The crystals have begun to react or mix, and the values include that. These atoms have lost at least half of their shortest bonds to their own crystal, and are bonded to the other: 9 O of SrO₂ (from O to Pr)."]}, "run_times": ["structure search with the learned potential PET-MAD and D3 (114 atoms): 272 s on 16 vCPUs (AMD EPYC).", "r²SCAN+rVV10 potentials and edges of a bulk crystal in our DFT code (3 atoms): 7 s on 16 vCPUs (Intel Xeon).", "HSE06 band edges of a bulk crystal in our DFT code (3 atoms): 8 s on 16 vCPUs (Intel Xeon).", "r²SCAN+rVV10 relaxation of a slab in our DFT code, 2 runs (90 to 114 atoms): 74 to 401 s each on 16 vCPUs (Intel Xeon).", "r²SCAN+rVV10 single point of a slab in our DFT code, 2 runs (90 to 114 atoms): 68 to 336 s each on 16 vCPUs (AMD EPYC, Intel Xeon).", "r²SCAN+rVV10 relaxation of a slab in our DFT code (24 atoms): 71 s on 16 vCPUs (Intel Xeon).", "r²SCAN+rVV10 single point of a slab in our DFT code (24 atoms): 110 s on 16 vCPUs (Intel Xeon)."]}